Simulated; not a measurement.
{"formula": "Sr8CrRh3O16", "space_group": "I-42m", "property": "magnetic ground state among collinear orders", "method": {"name": "r²SCAN", "program": "dft", "known_error": "On oxides and halides that come out as metals without a U in our tests, it told rightly whether a magnet has a net moment or is an antiferromagnet in 25 of 44, and gave moments to 32 of 38 that have no magnetic order. Its competing phases and elements may have used one too. Put on one zero, their energies agreed within 0.13 meV per atom in nine of ten, but about one magnetic run in fifty ended in another state."}, "notes": ["The moments are spins alone, and a site's is that within a sphere whose radius is about 0.4 of its atom's shortest bond. That holds only a third to three quarters of a 4d or 5d ion's spin.", "A label such as Rh1 counts that element's sites, in the structure's order.", "Without a U, r²SCAN can turn an insulating oxide or halide with moments into a metal.", "r²SCAN can give a metal moments that are too large, or that the real one lacks, and can choose the wrong order."], "caution": "Some of these results are doubtful; see the notes after them.", "structure": {"cell": {"a": 5.422, "c": 25.613}, "sites": [["Sr", "4e", 0, 0, 0.1743], ["Sr", "4e", 0, 0, 0.3247], ["Sr", "8h", 0, 0.5, 0.0721], ["Cr", "2a", 0, 0, 0], ["Rh", "2b", 0, 0, 0.5], ["Rh", "4d", 0, 0.5, 0.25], ["O", "4e", 0, 0, 0.0776], ["O", "4e", 0, 0, 0.42], ["O", "8h", 0, 0.5, 0.1693], ["O", "8i", 0.2003, 0.2003, 0.2497], ["O", "8i", 0.2455, 0.2455, 0]], "relaxed_in": "r²SCAN", "starting_structure": "a guess, made by putting other elements into another crystal's structure, and relaxing or resizing it with learned potentials"}, "values": {"magnetic_order": "ferrimagnetic", "kind_of_order_is_decided_in_this_method": false, "net_moment_μB_per_formula_unit": 1.0, "magnetisation_T": 0.031, "site_moments_μB": {"Cr": -1.7, "Rh1": 0.5, "Rh2": 0.53, "O4": 0.15, "O5": 0.09}, "spin_polarisation_at_fermi_level_percent": -100, "whole_band_gap_of_the_insulating_spin_eV": 1.07, "list_of_orders": [{"order": "the ground state's order (spins opposed in none of the Rh2–Rh2 pairs at 3.83 Å and all of the Cr–Rh2 pairs at 6.95 Å)", "energy_meV_per_magnetic_atom": -1.1}, {"order": "spins opposed in none of the Rh2–Rh2 pairs at 3.83 Å and half of the Cr–Rh2 pairs at 6.95 Å", "energy_meV_per_magnetic_atom": -0.5}, {"order": "parallel spins on Cr and Rh2 with Rh1 opposed", "energy_meV_per_magnetic_atom": 0}]}, "ground_state": {"method": "r²SCAN", "program": "dft", "energy_above_hull_meV_per_atom": 5}, "notes_on_the_results": {"notes": ["By their coarse meshes of k-points, the list's energies can be several meV off.", "The polarisation is averaged over about 0.1 eV, and is negative since it favours the minority spin.", "The magnetic order is undecided, since the lowest states are too close to rank with confidence. One of them has opposed spins and no net moment, and the values are for another. Spins are opposed in all of the Cr–Rh1 pairs at 3.83 Å and in none of the Rh2–Rh2 pairs at 3.83 Å. The pairs that O bridges at over 140° are Cr–O–Rh at 3.83 Å (180°), all opposed; and Rh–O–Rh at 3.83 Å (158°), all parallel.", "This is the lowest state found from 22 collinear starts. The list's distances and energies, per Cr or Rh atom, are from rougher runs with fewer k-points, on the structure relaxed from parallel spins. With the full k-points, and relaxed only where that promised a gain, this state lies 0.7 meV per Cr or Rh atom below the state whose large Cr and Rh spins are parallel. Relaxing this order promised next to no gain, so its structure is the one to which the parallel start relaxed. The list leaves out further states, from +34 up.", "It is a half-metal, with its gap in the majority spin.", "The ground state leaves out spin–orbit coupling, which is strong on Rh, and can change or remove the moments, and with them the order and any gap."]}}